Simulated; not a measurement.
{"formula": "CsCe2Se5", "space_group": "Cmcm", "property": "magnetic ground state among collinear orders", "method": {"name": "r²SCAN+rVV10", "program": "dft", "known_error": "On compounds of Ce, Yb and the actinides in our tests, it told rightly whether a magnet has a net moment or is an antiferromagnet in 29 of 41, and gave moments to 30 of 43 that have no magnetic order. Its competing phases and elements may have used any of our builds. Put on one zero, their energies agreed within 0.13 meV per atom in nine of ten, but about one magnetic run in fifty ended in another state."}, "notes": ["The moments are spins alone, and a site's is that within a sphere whose radius is about 0.4 of its atom's shortest bond.", "A label such as Ce1 counts that element's sites, in the structure's order.", "r²SCAN leaves the 4f electron of trivalent Ce at the Fermi level, which can make an insulator a metal. A partly filled 4f shell has several states in r²SCAN, and a calculation can end in one that is up to 0.1 eV per atom above the lowest.", "r²SCAN+rVV10 can give a metal moments that are too large, or that the real one lacks, and can choose the wrong order.", "The moment on Ce is the spin alone, without the orbital moment, which opposes the spin and is usually larger."], "caution": "Some of these results are doubtful; see the notes after them.", "values": {"magnetic_order": "ferrimagnetic", "kind_of_order_is_decided_in_this_method": false, "net_moment_μB_per_formula_unit": 0.08, "magnetisation_T": 0.004, "site_moments_μB": {"Ce1": -0.55, "Ce2": 0.62}, "spin_polarisation_at_fermi_level_percent": -35, "list_of_orders": [{"order": "the ground state's order (spins opposed in none of the Ce1–Ce1 pairs at 4.22 Å, all of the Ce1–Ce2 pairs at 4.45 Å, none of the Ce1–Ce1 pairs at 5.60 Å and none of the Ce2–Ce2 pairs at 8.02 Å)", "energy_meV_per_magnetic_atom": 0}, {"order": "spins opposed in none of the Ce1–Ce1 pairs at 4.22 Å, half of the Ce1–Ce2 pairs at 4.45 Å, none of the Ce1–Ce1 pairs at 5.60 Å and all of the Ce2–Ce2 pairs at 8.02 Å", "energy_meV_per_magnetic_atom": 3.9}, {"order": "spins opposed in all of the Ce1–Ce1 pairs at 4.22 Å, half of the Ce1–Ce2 pairs at 4.45 Å, none of the Ce1–Ce1 pairs at 5.60 Å and half of the Ce2–Ce2 pairs at 8.02 Å", "energy_meV_per_magnetic_atom": 9.8}, {"order": "spins opposed in all of the Ce1–Ce1 pairs at 4.22 Å, half of the Ce1–Ce2 pairs at 4.45 Å, all of the Ce1–Ce1 pairs at 5.60 Å and half of the Ce2–Ce2 pairs at 8.02 Å", "energy_meV_per_magnetic_atom": 10.3}]}, "structure": {"cell": {"a": 4.221, "b": 21.589, "c": 11.209}, "sites": [["Cs", "4c", 0, 0.1596, 0.25], ["Ce", "4a", 0, 0, 0], ["Ce", "4c", 0, 0.3735, 0.25], ["Se", "4c", 0, 0.9728, 0.25], ["Se", "8f", 0, 0.2082, 0.6446], ["Se", "8f", 0, 0.4096, 0.5122]], "relaxed_in": "r²SCAN+rVV10", "starting_structure": "a guess, made by putting other elements into another crystal's structure, and relaxing or resizing it with learned potentials"}, "ground_state": {"method": "r²SCAN+rVV10", "program": "dft", "energy_above_hull_meV_per_atom": 11}, "notes_on_the_results": {"notes": ["By their coarse meshes of k-points, the list's energies can be several meV off.", "The polarisation is averaged over about 0.1 eV, and is negative since it favours the minority spin.", "The magnetic order is undecided, since the lowest states are too close to rank with confidence. One of them has a net moment of 0.5 μB per formula unit, and the values are for another. Spins are parallel out to 4.22 Å, and opposed in all of the Ce1–Ce2 pairs at 4.45 Å and in none of the Ce1–Ce1 pairs at 5.60 Å. The pairs that Se bridges at over 140° are Ce–Se–Ce at 5.60 Å (156°), all parallel.", "This is the lowest state found from ten collinear starts. The list's distances and energies, per Ce, are from rougher runs with fewer k-points, on the structure relaxed from parallel spins. Some spins of a parallel start turned over by themselves, so there is no relaxed parallel state to compare with. The list leaves out further states, from +9.9 up.", "The minority spin has a gap of 0.55 eV, with the Fermi level within 0.05 eV of its lower edge."]}}